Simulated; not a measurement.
{"film": "amorphous In–Ga–Zn oxide (In:Ga:Zn = 2:1:2)", "defect": "one H in an oxygen vacancy", "series": "Single H atoms in oxygen vacancies in amorphous In–Ga–Zn oxide (In:Ga:Zn = 2:1:2), from site to site", "method": "Plane-wave PAW DFT in our DFT code, at the one k-point (¼, ¼, ¼) and at the film's own fixed lattice. r²SCAN found the structures, with the middle of a smooth cutoff at 330 eV in the searches and then at 540 eV. HSE06, DD-PBE0 and HISS are single points at those structures, at 510 eV. DD-PBE0 has 1/ε∞ = 0.265 of exact exchange, by the film's calculated ε∞, and HISS is a double range-separated hybrid. An even number of electrons was relaxed without spin, and then tested for a lower magnetic state in r²SCAN, but in the hybrids only at saddles with a narrow gap. \"HSE06, relaxed\" is no single point, but has each structure converged again in HSE06. At each charge DFT relaxed starting structures about the site, and for a full shell that stayed there a learned potential proposed more. The lowest form at the site was taken, which needn't be the lowest in the cell. Where hops were searched, it then settled, step by step, into any lower minimum that it reaches with its electrons kept, either over less than 0.2 eV or, if that minimum is no hop away, by a way no higher than its lowest hop. Values are for the settled form unless they say otherwise. Only forms with the H on metal were searched, and a hydroxyl beside trapped electrons may lie lower. Further electrons count as the defect's if a metal within 4.2 Å of the H has a good share of them, so their trap may be a new bond beside it. Some starts at −1 moved metals or an O by 1 to 3 Å to make room for one, and how fast such a form arises is unknown. The learned potential followed up only the first round of those starts, and only where that gave a new or lower form. A hop moves an O or H by over 1.5 Å to another site, or changes what an H is bonded to. It keeps any trapped electrons at every minimum and saddle on its way, and in r²SCAN has a barrier back of at least 0.15 eV. Its barrier is r²SCAN's highest saddle over the start, with no zero-point energy or correction for images. Where it has several, those within 0.1 eV of that one were tested too, and some lower ones, as where its prefactor is large. Its rate adds the waiting time over any of them that lengthens the wait by a quarter or more in some method. An untested one may still be the slowest. A rate is along that one way, and counts no time in any minimum but the start. A hop's end may fall further. A single hop may be undone, so these aren't the activation energies of diffusion. Climbing-image nudged elastic bands (NEBs) ran towards the likeliest neighbouring minima. A saddle was sought at each hump, and any that converged was relaxed down both sides, until saddles, or NEBs with no hump, joined the two ends, or a few rounds had run. The lowest hops found are given, with each sort of end in turn. Rates are from harmonic transition-state theory with quantum modes and no thermal expansion, times Skodje and Truhlar's tunnelling factor for a parabolic barrier. A prefactor is one saddle's rate divided by exp(−barrier/kT), so it includes the zero-point energy, which the barrier leaves out. Every method's rate has r²SCAN's prefactor, in which any other mode within 15 cm⁻¹ of zero counts as 15. The modes are the whole cell's, at the lower cutoff. Structures and charges are r²SCAN's. In, Ga and Zn count as bonded to O within 2.65, 2.35 and 2.5 Å, and to H within 2.45, 2.2 and 2.25. A bond to O is broken or made if it passes that by 0.15 Å on both sides. Coordinates are in Å from the O, the vacant site, the H or the middle of two H.", "film's_making": "The film is modelled by 7 cubic, periodic and stoichiometric cells of 161 atoms, with no surface and no hydrogen of their own. A learned potential cooled each from a melt, at 10 K/ps from 1,900 to 700 K, at no pressure. 1 more of this film's cells was dropped for beginning to crystallise. r²SCAN relaxed the cells to zero pressure, though a cube keeps a shear stress of about 1 GPa, and aged them: it put a vacancy (neutral, and +2) or a proton at each O, or a hydride beside each metal atom, relaxed, undid that and relaxed again, and kept any form that was over 0.04 eV lower with no O–O or metal–metal bond. A wider search can still find lower ones. A sputtered or ALD film isn't made so, and its structure may differ.", "known_errors": "At 34 sites r²SCAN's search was repeated with twice the effort and another seed. Of their 50 lowest barriers, 37 stayed within 0.05 eV. The rest moved by a median of 24%, and three several-fold, mostly as the defect began in another form. At the full cutoff and with opposite finite differences, 12 hops' r²SCAN prefactors moved by 0.08 of a decade (root mean square; 20%), but the harmonic approximation itself wasn't tested. Converged again in cells eight times as large, in r²SCAN at the lower cutoff, 61 barriers moved by 0.10 eV (root mean square; 12% of their mean), and most where the defect rearranges the film widely. Nine more had saddles whose filled level lay over r²SCAN's conduction edge or within 0.3 eV of it, and at least four of those ionised. Even with their electrons kept at the defect, the nine fell by 25% on average (17% in HSE06 at those structures), and two by over 75%. At the same structures, 31 r²SCAN barriers differed in VASP by 0.05 eV (root mean square; 6%). Against the RPA at the same structures, 36 barriers of defects with H were on average 12% lower in r²SCAN, and 7 to 8% in HSE06 and DD-PBE0, while HISS's scattered by 12%. For 24 of bare vacancies, the root mean square difference was 5% in HSE06 and DD-PBE0, 10% in r²SCAN and 14% in HISS.", "lab_check": "We found no measured barrier or rate that is known to be this defect's, so these values are unchecked. Models of films' anneals and transistors' drift that were built on like calculations have missed their tests against measurements.", "cell": {"atoms": "In28 Ga14 Zn28 O91", "side_Å": 12.69, "film's_density_g/cm³": 6.03}, "site": "cell 7, site 71 (In2Ga), an O that was chosen at random, apart from its cell's others", "charges": [{"charge": "+1", "start": {"vacant_O_site_in_the_perfect_film": {"its_metals_(and_how_many_O_each_has)": "Ga at 1.90 Å (5 O), In at 2.04 Å (4 O), In at 2.11 Å (6 O)", "Bader_charge_e": -1.29, "electron's_potential_energy_over_the_mean_at_O_eV": 0.12}, "hydrogen_is": "H on metal", "hydrogen": [{"nearest_O_Å": 2.63, "its_metals": "In at 1.81 Å (5 O), In at 1.94 Å (4 O)", "Bader_charge_e": -0.45}]}, "search": "49 relaxations at neighbouring places, 37 NEBs and 43 saddles", "ionising": "It can give electrons to the conduction band, as it becomes a hydroxyl. In r²SCAN the lowest such way found has its top 1.18 eV over the start. That is only an upper bound, and has no rate, since the band lies well over its true edge at this k-point. That way is lower than any hop that was found at this charge, so in r²SCAN it would probably ionise first.", "hops": [{"hop": "from H on metal to a hydroxyl", "saddles_on_the_way": 2, "H_moves_Å": [2.74], "film's_change": {"furthest_move": "Ga by 1.20 Å", "move_over_0.5_Å": "1 Ga, 2 O, 1 In and 1 Zn", "bonds_broken": "1 In–O, 1 Ga–O and 1 Zn–O", "bonds_made": "1 In–O, 1 Ga–O and 1 Zn–O"}, "saddle": {"its_unstable_mode_moves_most": "H", "hydrogen": [{"nearest_O_Å": 1.557, "its_metals": "In at 2.09 Å (5 O), In at 2.29 Å (4 O)", "Bader_charge_e": -0.05}], "atoms_within_3.5_Å_of_the_moving_H_xyz": "H 0.00 0.00 0.00; O 1.03 -0.32 -1.12; In -0.16 -0.92 1.87; In -1.53 1.62 0.52; Zn 1.07 1.47 -1.73; O 0.35 -2.52 0.33; O -0.03 2.66 -0.59; O 1.96 -0.65 1.90; In 2.28 -1.67 0.01; O -3.02 0.33 -0.34; O -1.49 0.47 -2.76; Ga -0.29 -3.11 -1.29; O -2.06 -2.11 1.81", "imaginary_wavenumber_cm⁻¹": 1263}, "end": {"hydrogen_is": "a hydroxyl", "hydrogen": [{"nearest_O_Å": 0.972, "next_O_Å": 2.25, "between_those_O_Å": 2.93, "nearest_O's_metals": "Zn at 1.92 Å (4 O), Zn at 2.03 Å (4 O), In at 2.30 Å (5 O)", "Bader_charge_e": 0.59}], "trapped_electrons": {"of_the_highest_filled_level": "In with 5 O has 18% (and gains 0.57 e), In with 4 O has 17% (and gains 0.48 e)", "closest_of_those_metals": "In–In at 2.93 Å, against 3.75 in the perfect film"}}, "end_over_the_start_eV": {"r²SCAN": -0.4, "HSE06": -0.44, "DD-PBE0": -0.42, "HISS": -0.27, "HSE06, relaxed": -0.4}, "barrier_eV": {"r²SCAN": 1.34, "HSE06": 1.44, "DD-PBE0": 1.48, "HISS": 1.74, "HSE06, relaxed": 1.48}, "barrier's_range_across_methods": {"eV": 0.4, "percent_of_their_mean": 26}, "zero-point_change_eV": -0.11, "rates": {"100 °C": {"prefactor_THz": 1900.0, "log10_of_the_rate_per_second": {"r²SCAN": -2.9, "HSE06": -4.2, "DD-PBE0": -4.7, "HISS": -8.2, "HSE06, relaxed": -4.8}, "range_in_decades": 5.3, "H's_rate_over_D's": 4.0}, "250 °C": {"prefactor_THz": 510.0, "log10_of_the_rate_per_second": {"r²SCAN": 1.8, "HSE06": 0.8, "DD-PBE0": 0.5, "HISS": -2.1, "HSE06, relaxed": 0.4}, "range_in_decades": 3.8, "H's_rate_over_D's": 2.3}, "400 °C": {"prefactor_THz": 310.0, "log10_of_the_rate_per_second": {"r²SCAN": 4.4, "HSE06": 3.7, "DD-PBE0": 3.4, "HISS": 1.5, "HSE06, relaxed": 3.4}, "range_in_decades": 3.0, "H's_rate_over_D's": 1.9}}}, {"hop": "from H on metal to a hydroxyl", "saddles_on_the_way": 1, "H_moves_Å": [3.52], "film's_change": {"furthest_move": "Ga by 0.84 Å", "move_over_0.5_Å": "1 Ga and 1 Zn", "bonds_broken": "1 Ga–O and 1 Zn–O", "bonds_made": "1 Ga–O and 1 Zn–O"}, "saddle": {"its_unstable_mode_moves_most": "H", "hydrogen": [{"nearest_O_Å": 1.484, "its_metals": "In at 2.03 Å (4 O), Ga at 2.16 Å (4 O), In at 2.36 Å (5 O)", "Bader_charge_e": -0.09}], "atoms_within_3.5_Å_of_the_moving_H_xyz": "H 0.00 0.00 0.00; O -1.36 -0.52 0.26; In 0.56 1.42 -1.33; Ga -0.82 -1.41 -1.42; In 2.03 -1.20 -0.02; O 1.37 -0.73 2.05; O -0.77 0.11 -2.45; In -0.55 -1.79 1.77; O 0.30 -2.54 -0.34; Zn -1.74 2.26 0.77; O -0.60 1.88 2.26; O 1.71 2.49 0.16; O -1.26 2.57 -1.10; In 1.43 1.53 2.37", "imaginary_wavenumber_cm⁻¹": 1301}, "end": {"hydrogen_is": "a hydroxyl", "hydrogen": [{"nearest_O_Å": 0.992, "next_O_Å": 1.75, "between_those_O_Å": 2.74, "nearest_O's_metals": "Zn at 1.99 Å (5 O), In at 2.12 Å (6 O)", "Bader_charge_e": 0.59}], "trapped_electrons": {"of_the_highest_filled_level": "In with 5 O has 20% (and gains 0.64 e), In with 4 O has 16% (and gains 0.40 e)", "closest_of_those_metals": "In–In at 3.00 Å, against 3.75 in the perfect film"}}, "end_over_the_start_eV": {"r²SCAN": -0.29, "HSE06": -0.24, "DD-PBE0": -0.21, "HISS": 0.05, "HSE06, relaxed": -0.25}, "barrier_eV": {"r²SCAN": 1.56, "HSE06": 1.67, "DD-PBE0": 1.71, "HISS": 2.03, "HSE06, relaxed": 1.67}, "barrier's_range_across_methods": {"eV": 0.47, "percent_of_their_mean": 27}, "zero-point_change_eV": -0.1, "rates": {"100 °C": {"prefactor_THz": 1500.0, "log10_of_the_rate_per_second": {"r²SCAN": -5.9, "HSE06": -7.4, "DD-PBE0": -8.0, "HISS": -12.3, "HSE06, relaxed": -7.3}, "range_in_decades": 6.4, "H's_rate_over_D's": 3.9}, "250 °C": {"prefactor_THz": 400.0, "log10_of_the_rate_per_second": {"r²SCAN": -0.4, "HSE06": -1.5, "DD-PBE0": -1.9, "HISS": -5.0, "HSE06, relaxed": -1.4}, "range_in_decades": 4.5, "H's_rate_over_D's": 2.2}, "400 °C": {"prefactor_THz": 250.0, "log10_of_the_rate_per_second": {"r²SCAN": 2.7, "HSE06": 1.9, "DD-PBE0": 1.6, "HISS": -0.8, "HSE06, relaxed": 1.9}, "range_in_decades": 3.5, "H's_rate_over_D's": 1.8}}}, {"hop": "from H on metal to a hydroxyl", "saddles_on_the_way": 2, "H_moves_Å": [2.52], "film's_change": {"furthest_move": "Zn by 0.99 Å", "move_over_0.5_Å": "2 Zn, 3 In and 4 O", "bonds_broken": "2 In–O and 2 Zn–O", "bonds_made": "2 In–O and 3 Zn–O"}, "saddle": {"its_unstable_mode_moves_most": "H", "hydrogen": [{"nearest_O_Å": 1.456, "its_metals": "In at 1.97 Å (5 O), In at 2.13 Å (4 O)", "Bader_charge_e": -0.02}], "atoms_within_3.5_Å_of_the_moving_H_xyz": "H 0.00 0.00 0.00; O 1.24 -0.58 0.51; In -0.56 -1.50 1.14; In -1.79 1.09 -0.36; O -0.32 2.07 -1.60; O -0.86 2.34 1.18; O 0.78 -1.11 -2.53; Zn 0.69 0.81 -2.74; O 1.98 2.20 0.18; In 2.02 -1.99 -0.91; In 2.38 0.84 1.68; O 0.13 -2.95 -0.80; Ga 0.34 3.17 -0.15; O -1.30 -0.85 3.04", "imaginary_wavenumber_cm⁻¹": 1369}, "end": {"hydrogen_is": "a hydroxyl", "hydrogen": [{"nearest_O_Å": 0.985, "next_O_Å": 1.88, "between_those_O_Å": 2.68, "nearest_O's_metals": "In at 2.21 Å (5 O), In at 2.22 Å (5 O), In at 2.36 Å (5 O)", "Bader_charge_e": 0.59}], "trapped_electrons": {"of_the_highest_filled_level": "In with 4 O has 19% (and gains 0.56 e), In with 5 O has 17% (and gains 0.51 e)", "closest_of_those_metals": "In–In at 2.91 Å, against 3.75 in the perfect film"}}, "end_over_the_start_eV": {"r²SCAN": -0.01, "HSE06": 0.03, "DD-PBE0": 0.07, "HISS": 0.32, "HSE06, relaxed": 0.03}, "barrier_eV": {"r²SCAN": 1.64, "HSE06": 1.8, "DD-PBE0": 1.85, "HISS": 2.19, "HSE06, relaxed": 1.85}, "barrier's_range_across_methods": {"eV": 0.55, "percent_of_their_mean": 30}, "zero-point_change_eV": -0.13, "rates": {"100 °C": {"prefactor_THz": 39000.0, "log10_of_the_rate_per_second": {"r²SCAN": -5.6, "HSE06": -7.7, "DD-PBE0": -8.3, "HISS": -13.0, "HSE06, relaxed": -8.4}, "range_in_decades": 7.4, "H's_rate_over_D's": 4.7}, "250 °C": {"prefactor_THz": 8100.0, "log10_of_the_rate_per_second": {"r²SCAN": 0.1, "HSE06": -1.4, "DD-PBE0": -1.9, "HISS": -5.2, "HSE06, relaxed": -1.9}, "range_in_decades": 5.3, "H's_rate_over_D's": 2.3}, "400 °C": {"prefactor_THz": 4700.0, "log10_of_the_rate_per_second": {"r²SCAN": 3.4, "HSE06": 2.2, "DD-PBE0": 1.9, "HISS": -0.8, "HSE06, relaxed": 1.8}, "range_in_decades": 4.1, "H's_rate_over_D's": 1.8}}, "notes": ["Its prefactor is unusually large, as the modes are much softer at the saddle. The harmonic rate may be too high, or another of its saddles may limit it."]}]}], "note_on_the_runs": "A run of rough relaxations has up to four, with the time of all and the steps of the longest.", "run_times": ["rough r²SCAN relaxations of a search, in our DFT code, 16 runs (161 atoms): 237 to 730 s each on 8 vCPUs (AMD EPYC, Intel Xeon).", "rough r²SCAN bands, with their saddles and descents, in our DFT code, 37 runs (161 atoms): 86 to 1,621 s each on 8 vCPUs (AMD EPYC, Intel Xeon).", "r²SCAN saddle search and single point, in our DFT code, 4 runs (161 atoms): 179 to 186 s each on 8 vCPUs (AMD EPYC).", "single points in HSE06, DD-PBE0, HISS, with the search for lower states, in our DFT code, 6 runs (161 atoms): 35 to 44 s each on one H200.", "HSE06 saddle search and single point, in our DFT code, 3 runs (161 atoms): 25 to 78 s each on one H200.", "r²SCAN relaxation and single point, in our DFT code, 3 runs (161 atoms): 145 to 155 s each on 8 vCPUs (AMD EPYC).", "HSE06 relaxation and single point, in our DFT code, 3 runs (161 atoms): 21 to 24 s each on one H200.", "the whole cell's rough r²SCAN force constants, by finite differences, in our DFT code, 4 runs (161 atoms): 145 to 165 s each on one H200."]}